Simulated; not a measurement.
{"series": "Clean interfaces of IrAl(110) with liners and caps", "what_changes": "the partner, with the strain and turn that fit it", "about": "These values are gathered from the members' own records, and the series may have further members that aren't given here. A pair of members is compared in the methods that have both. The methods disagree on it if two put it in opposite orders, each by more than any stated margin, and it's otherwise too close to tell if one is within that margin. Signs are counted likewise. A percentage is null where the mean size is within the margin. Agreement between methods doesn't show that they're right.", "quantities": [{"quantity": "the work of adhesion, in J/m²", "methods_and_checks": ["The other methods are single points on those structures, scaled to their own volumes of the wire. This sort missed its lab check, of works of adhesion. Differences between pairs were off by 1.35 J/m², or 143% of their measured size. Ours was the weakest of the one to three interfaces that we calculated for a pair. Those are at 0 K, and their bare faces can be far more reactive than real ones, while most measurements were made hot."], "members": [{"member": "coincidence interface of IrAl(110) with Ta-terminated WC-type TaN(0001)", "note": "The partner is strained by up to 4.2%, which a thick film wouldn't be. For the parted cell the DFT code warned of no_initial_moments (in r²SCAN and r²SCAN+rVV10).", "r²SCAN": 4.76, "r²SCAN+rVV10": 5.39, "PBEsol": 4.89, "RPBE": 4.09}, {"member": "coincidence interface of IrAl(110) with O-terminated α-quartz SiO2(0001)", "note": "The searches didn't all end on one form, so a lower one may have been missed. Every layer of the partner has left its own lattice, by 0.19 Å or more, so the values are for that distorted crystal. The bare, oxygen-rich face pairs its oxygens in ways that differ from case to case, and the lowest wasn't searched for, so its works may be high. ", "r²SCAN": 5.23, "r²SCAN+rVV10": 5.55, "PBEsol": 4.95, "RPBE": 4.3}], "agreement": {"margin": 0.05, "all methods": {"on_each_member's_sign": {"agree": 2, "disagree": 0}, "on_each_pair's_order": {"agree": 1, "disagree": 0}}, "r²SCAN+rVV10 against r²SCAN": {"on_each_member's_sign": {"agree": 2, "disagree": 0}, "on_each_pair's_order": {"agree": 1, "disagree": 0}, "mean_difference": 0.475, "mean_absolute_difference_as_percent_of_the_mean_size": 9.5, "mean_absolute_difference_in_changes_between_members_as_percent_of_their_mean_size": 66.0}, "PBEsol against r²SCAN": {"on_each_member's_sign": {"agree": 2, "disagree": 0}, "on_each_pair's_order": {"agree": 1, "disagree": 0}, "mean_difference": -0.075, "mean_absolute_difference_as_percent_of_the_mean_size": 4.1, "mean_absolute_difference_in_changes_between_members_as_percent_of_their_mean_size": 87.2}, "RPBE against r²SCAN": {"on_each_member's_sign": {"agree": 2, "disagree": 0}, "on_each_pair's_order": {"agree": 1, "disagree": 0}, "mean_difference": -0.8, "mean_absolute_difference_as_percent_of_the_mean_size": 16.0, "mean_absolute_difference_in_changes_between_members_as_percent_of_their_mean_size": 55.3}}}]}